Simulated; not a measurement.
{"series": "Adsorption of SiMe2(NMe2)2 on layered materials", "what_changes": "the material", "about": "These values are gathered from the members' own records, and the series may have further members that aren't given here. A pair of members is compared in the methods that have both. The methods disagree on it if two put it in opposite orders, each by more than any stated margin, and it's otherwise too close to tell if one is within that margin. Signs are counted likewise. A percentage is null where the mean size is within the margin. Agreement between methods doesn't show that they're right.", "quantities": [{"quantity": "adsorption energy, in eV", "methods_and_checks": ["Plane-wave PAW DFT, with one adsorbate in a periodic slab's cell. A learned potential proposed the poses, r²SCAN+rVV10 relaxed the best, and the other functionals took its lowest structure, which they relaxed again on metals and left as it was elsewhere, so another form may be lower in them. Each value is for the lowest structure found in which the adsorbate stays whole, counted from the clean slab and the free adsorbate, and is negative for binding. A member that reacted in every start, or in effect in its lowest structure, is missing. Reactions weren't searched for and no barrier was calculated, so a member with no remark on a lower product may be only metastable too. Members can also differ in their cell, as each one's coverage shows, and unlike surfaces in their slab's thickness and in how fully they're ended."], "members": [{"member": "a free sheet of graphene", "note": "0.8 per nm²; no bond to the surface; its class is unchecked against measurements", "r²SCAN+rVV10": -0.53, "rev-vdW-DF2": -0.5, "RPBE-D3": -0.53}, {"member": "a free monolayer of h-BN", "note": "0.7 per nm²; no bond to the surface; its class is unchecked against measurements", "r²SCAN+rVV10": -0.49, "rev-vdW-DF2": -0.46, "RPBE-D3": -0.49, "HSE06-D3": -0.52, "ωB97M-V": -0.6}, {"member": "a free monolayer of MoS₂", "note": "0.7 per nm²; no bond to the surface; its class is unchecked against measurements", "r²SCAN+rVV10": -0.54, "rev-vdW-DF2": -0.52, "RPBE-D3": -0.61, "HSE06-D3": -0.75, "ωB97M-V": -0.67}, {"member": "a free monolayer of WS₂", "note": "0.7 per nm²; no bond to the surface; its class is unchecked against measurements", "r²SCAN+rVV10": -0.53, "rev-vdW-DF2": -0.51, "RPBE-D3": -0.63, "HSE06-D3": -0.79, "ωB97M-V": -0.67}, {"member": "a free monolayer of WSe₂", "note": "0.7 per nm²; no bond to the surface; its class is unchecked against measurements", "r²SCAN+rVV10": -0.53, "rev-vdW-DF2": -0.49, "RPBE-D3": -0.64, "HSE06-D3": -0.81, "ωB97M-V": -0.65}], "agreement": {"margin": 0.05, "all methods": {"on_each_member's_sign": {"agree": 5, "disagree": 0}, "on_each_pair's_order": {"agree": 0, "disagree": 0, "too_close_to_tell": 10}}, "rev-vdW-DF2 against r²SCAN+rVV10": {"on_each_member's_sign": {"agree": 5, "disagree": 0}, "on_each_pair's_order": {"agree": 0, "disagree": 0, "too_close_to_tell": 10}, "mean_difference": 0.028, "mean_absolute_difference_as_percent_of_the_mean_size": 5.3, "mean_absolute_difference_in_changes_between_members_as_percent_of_their_mean_size": null}, "RPBE-D3 against r²SCAN+rVV10": {"on_each_member's_sign": {"agree": 5, "disagree": 0}, "on_each_pair's_order": {"agree": 0, "disagree": 0, "too_close_to_tell": 10}, "mean_difference": -0.056, "mean_absolute_difference_as_percent_of_the_mean_size": 10.7, "mean_absolute_difference_in_changes_between_members_as_percent_of_their_mean_size": null}, "HSE06-D3 against r²SCAN+rVV10": {"on_each_member's_sign": {"agree": 4, "disagree": 0}, "on_each_pair's_order": {"agree": 0, "disagree": 0, "too_close_to_tell": 6}, "mean_difference": -0.195, "mean_absolute_difference_as_percent_of_the_mean_size": 37.3, "mean_absolute_difference_in_changes_between_members_as_percent_of_their_mean_size": null}, "ωB97M-V against r²SCAN+rVV10": {"on_each_member's_sign": {"agree": 4, "disagree": 0}, "on_each_pair's_order": {"agree": 0, "disagree": 0, "too_close_to_tell": 6}, "mean_difference": -0.125, "mean_absolute_difference_as_percent_of_the_mean_size": 23.9, "mean_absolute_difference_in_changes_between_members_as_percent_of_their_mean_size": null}}}]}